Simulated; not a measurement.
{"formula": "Ta3Ru4", "space_group": "Pnma", "property": "plasma frequency and Fermi velocity", "method": {"name": "r²SCAN", "program": "The DFT code and BoltzTraP2 26.3.1", "known_error": "In our tests on 28 metals, its plasma frequencies missed the measured ones by 13% in the median and were mostly too high, most of all in the magnets Fe and FeSn, at 1.7 and 2.6 times the measured."}, "notes": ["BoltzTraP2 interpolated the bands from 1500 irreducible k-points. The sums over the Fermi surface are at 300 K, without spin–orbit coupling. The plasma frequency is Drude's, unscreened. All electrons are taken to have one mean free path λ, which isn't calculated. Correlations that make electrons heavier are left out."], "structure": {"cell": {"a": 5.425, "b": 4.358, "c": 18.376}, "sites": [["Ta", "4c", 0.0023, 0.25, 0.108], ["Ta", "4c", 0.164, 0.25, 0.534], ["Ta", "4c", 0.343, 0.25, 0.8102], ["Ru", "4c", 0.0011, 0.25, 0.3938], ["Ru", "4c", 0.17, 0.25, 0.9635], ["Ru", "4c", 0.3245, 0.25, 0.6677], ["Ru", "4c", 0.3729, 0.25, 0.2621]], "relaxed_in": "r²SCAN", "starting_structure": "a guess, made by putting other elements into another crystal's structure, and relaxing or resizing it with learned potentials"}, "values": {"plasma_frequency_eV": 2.23, "rms_fermi_velocity_1e5_m_per_s": 2.39, "resistivity_times_mean_free_path_1e-16_ohm_m2": 27.9, "lowest_plasma_frequency_eV": 1.7, "highest_plasma_frequency_eV": 2.52, "resistivity_times_mean_free_path_along_best_axis_1e-16_ohm_m2": 22.2, "resistivity_times_mean_free_path_along_worst_axis_1e-16_ohm_m2": 46.1}, "ground_state": {"method": "r²SCAN", "program": "dft", "energy_above_hull_meV_per_atom": 10, "magnetic_order": "none"}, "notes_on_the_results": {"notes": ["The plasma frequency is 2.52 eV along a, 2.39 along b and 1.70 along c, with a root mean square of 2.23. On their own k-mesh, these sums have 0.52 states per eV and atom at the Fermi level.", "The resistivity times λ is 22.2 × 10⁻¹⁶ Ω m² along b, 24.6 along a and 46.1 along c, with a harmonic mean of 27.9."]}, "run_times": {"this_property": ["r²SCAN single point with band energies, 13 runs (28 atoms, 120 k-points): from 28 s (bands at 44 k-points) to 3.8 min (bands at 320 k-points) on 16 vCPUs, summing to 26 min.", "BoltzTraP2, band interpolation and Boltzmann transport, 5 runs (28 atoms, 16 bands): from 3 s (44 irreducible k-points) to 14 s (1,500 irreducible k-points) on 4 vCPUs (Intel Xeon), summing to 28 s.", "Together these used 7.0 vCPU-hours."]}}